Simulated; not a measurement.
{"material": "Pm-3m K₃AuO(110) on P-3m1 GeSb₄Te₇(0001)", "family": "junctions of semiconductors and insulators", "design": {"substrate": "GeSb4Te7", "film": "K3AuO", "fit": 1}, "method": "Our DFT code. r²SCAN+rVV10 with PAW at 480 eV and a dipole correction, on two stoichiometric slabs that meet at one interface, in vacuum. A metal's slab is about 12 Å thick, and another's about 18 to 22 Å, or less in the densest crystals. The learned potential PET-MAD, with D3, thins the strained film, relaxes each slab's far face, and searches the placings of a few stored endings. It moves a magnetic metal, and some other magnets, only as a whole, and those thin as a usual metal does. For up to three pairs of endings, DFT then relaxes up to 6 Å on each side of the interface, with the rest of the film rigid, and the same atoms of each slab alone. The values are those of the pair with the highest work of separation less the cost of its two cuts, which is the potential's less what the bare slabs gain in DFT. Band edges are the unstrained bulk crystals' in HSE06, plus spin–orbit shifts from r²SCAN in VASP where an element is as heavy as Cu (in a magnet, only with Se, Br, Te or I). They are lined up by the atoms' potentials in each slab's middle, and followed to the interface along any field there. Where a metal's carriers enter r²SCAN's own bands, they are read just behind the relaxed atoms. The crystals were relaxed once beforehand in VASP's r²SCAN+rVV10, and PET-MAD ranked their faces.", "check_against_measurements": {"summary": "The valence offsets were compared with published measurements on 103 pairs, whatever face was measured, and the conduction offsets on 40, many of them derived from measured gaps. They were 0.91 and 0.93 eV off (root mean square). Half of the valence offsets were within 0.38 eV, but 19 missed by over 1 eV, and the worst by 3.9 eV. Sorted afterwards, those with a face that is said to be made neutral by a partly filled plane, or with a warning of a field, did no better than predicting no change, and those with a gap of over 6 eV were about 1.2 eV off. The work and the dipole are unchecked. About a fifth of the library was added after this comparison: most of its magnets, ordered alloys and semimetals, every crystal of over 24 atoms, and those with Pr, Nd or a noble gas.", "properties": {"valence offset": {"bar": "missed, with a mean error in a change of 0.92 eV, against a bar of 0.35 and 1.76 for predicting no change", "least_change_taken_as_resolved": "0.95 eV"}, "conduction offset": {"bar": "missed, with a mean error in a change of 0.70 eV, against a bar of 0.35 and 1.42 for predicting no change", "least_change_taken_as_resolved": "0.95 eV"}}}, "no_result": "The band edges of bulk GeSb₄Te₇ couldn't be calculated, so no DFT was run on the interface. The electrons did not reach self-consistency.", "run_times": ["structure search with the learned potential PET-MAD and D3 (240 atoms): 309 s on 16 vCPUs (AMD EPYC).", "r²SCAN+rVV10 potentials and edges of a bulk crystal in our DFT code, 2 runs (5 to 12 atoms): 5 to 17 s each on 16 vCPUs (AMD EPYC).", "HSE06 band edges of a bulk crystal in our DFT code, 2 runs (5 to 12 atoms): 5 to 36 s each on 16 vCPUs (AMD EPYC)."]}